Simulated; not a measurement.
{"formula": "Y2Au5Al8Si2", "space_group": "Cmmm", "property": "orbital make-up of the electronic states", "method": {"name": "r²SCAN, with Löwdin's projections of the states", "program": "our DFT code", "known_error": "In our tests on 61 crystals, our DFT code and VASP agreed within 0.05 eV on a centre and 1 point on a share nine times in ten, but another choice of orbitals often changes a share by 10 to 60% of itself, and typically moves a centre by 0.1 eV, or by 0.3 for an early metal's d and 0.7 for a metal's p."}, "notes": ["Our DFT code projects the states on free atoms' orbitals, made orthogonal by Löwdin's method, and our own script averages over energy, so counts and shares are approximate.", "A shell's centre is the mean energy of the middle 80% of its filled states, over all its element's atoms, and its marks are the means around their 10% and 90% points. Its count includes its share of the bonds, so a formally empty shell has one too.", "Energies are from the Fermi level, and states are counted down to −12 eV, or −17 for Y 4d, Al 3p and Si 3p. A shell may have gaps between its marks, so its centre is a mean and needn't be a level. Weight in a distant band can pull a mark far out, and the centre too.", "Densities of states are of both spins, and are converged to about 5%, except beside narrow peaks and in dips. Those at the Fermi level are averaged over about 0.1 eV, so beside a steep edge they take in its tail.", "The rest of the states lies in shells that aren't named, such as most elements' outer s, or in no orbital, as between the atoms. Most metals' empty p shells aren't projected on, so their neighbours' counts and shares take in part of that weight.", "The d shell of Y is wide enough to take in part of the neighbours' states, so its weight in the filled states and at the Fermi level can be too high.", "These states are calculated without spin–orbit coupling, which would split Au 5d."], "values": {"filled_shells": {"Y 4d": {"electrons_per_atom": 2.1, "centre_eV": -2.46, "lower_mark_eV": -7.4, "upper_mark_eV": -0.3}, "Au 5d": {"electrons_per_atom": 9.5, "centre_eV": -6.19, "lower_mark_eV": -7.3, "upper_mark_eV": -4.9}, "Al 3p": {"electrons_per_atom": 2.3, "centre_eV": -3.8, "lower_mark_eV": -8.1, "upper_mark_eV": -0.6}, "Si 3p": {"electrons_per_atom": 3.0, "centre_eV": -3.64, "lower_mark_eV": -7.6, "upper_mark_eV": -1.0}}, "states_at_the_fermi_level_per_eV_per_atom": 0.34, "mean_states_per_eV_per_atom_in_ranges_from_the_fermi_level": {"−1.5 to 0 eV": 0.39, "−0.3 to 0 eV": 0.33, "0 to 0.3 eV": 0.28, "0 to 1.5 eV": 0.22}, "shares_at_the_fermi_level_percent": {"Al 3p": 45, "Y 4d": 25, "Si 3p": 7, "Au 5d": 5, "the rest": 18}, "states_at_the_fermi_level_per_eV_per_atom_of_its_element": {"Y 4d": 0.71, "Au 5d": 0.061, "Al 3p": 0.32, "Si 3p": 0.2}}, "structure": {"cell": {"a": 4.201, "b": 36.169, "c": 4.185}, "sites": [["Y", "4i", 0, 0.2032, 0], ["Au", "2c", 0.5, 0, 0.5], ["Au", "4i", 0, 0.084, 0], ["Au", "4j", 0, 0.3324, 0.5], ["Al", "4i", 0, 0.3737, 0], ["Al", "4i", 0, 0.4576, 0], ["Al", "4j", 0, 0.0422, 0.5], ["Al", "4j", 0, 0.1267, 0.5], ["Si", "4j", 0, 0.2659, 0.5]], "relaxed_in": "r²SCAN", "starting_structure": "a guess, made by putting other elements into another crystal's structure, and relaxing or resizing it with learned potentials"}, "ground_state": {"method": "r²SCAN", "program": "our DFT code", "energy_above_hull_meV_per_atom": 1, "magnetic_order": "none"}, "notes_on_the_results": {"notes": ["Within 1.5 eV of the Fermi level the density of states, per eV and atom and averaged over about 0.1 eV, is highest (0.46) at −1.00 eV. Within 1.5 eV of the Fermi level it is lowest (0.17) at +1.05 eV."]}, "run_times": {"this_property": ["Our DFT code, r²SCAN single point with density of states (17 atoms, 9×9×9 k-mesh, 16×16×16 k-mesh for the density of states): 1.9 min on 16 vCPUs (AMD EPYC)."]}}